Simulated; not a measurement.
{"material": "R-3m Sr₂NBr(10-14) on F-43m GaSb(110)", "family": "junctions of semiconductors and insulators", "design": {"substrate": "GaSb", "film": "Sr2NBr", "fit": 1}, "method": "One abrupt interface between two stoichiometric slabs in vacuum, at 0 K, with the film strained to the substrate. Indices are on the axes of each space group's standard setting. Each crystal was relaxed beforehand in r²SCAN+rVV10 in VASP. The learned potential PET-MAD ranked its faces and endings, and with D3 chose the arrangement, and but for magnetic metals and some other magnets set the film's thinning and inner displacements and each slab's far face, which DFT holds as they are. r²SCAN+rVV10 in our DFT code (PAW, 480 eV, dipole correction) relaxed up to 6 Å on each side of the interface, and the same atoms of each slab alone, for up to three pairs of endings. The values are those of the pair with the highest work of separation less the cost of its two cuts, which is the potential's less what the bare slabs gain in DFT. Band edges are those of the unstrained bulk crystals in HSE06, plus any spin–orbit shift from r²SCAN in VASP, lined up by the atoms' potentials in each slab's middle, and followed to the interface along any field there.", "check_against_measurements": {"summary": "The valence offsets were compared with published measurements on 103 pairs, whatever face was measured, and the conduction offsets on 40, many of them derived from measured gaps. They were 0.91 and 0.93 eV off (root mean square). Half of the valence offsets were within 0.38 eV, but 19 missed by over 1 eV, and the worst by 3.9 eV. Sorted afterwards, those with a face that is said to be made neutral by a partly filled plane, or with a warning of a field, did no better than predicting no change, and those with a gap of over 6 eV were about 1.2 eV off. The work and the dipole are unchecked. About a fifth of the library was added after this comparison: most of its magnets, ordered alloys and semimetals, every crystal of over 24 atoms, and those with Pr, Nd or a noble gas.", "properties": {"valence offset": {"bar": "missed, with a mean error in a change of 0.92 eV, against a bar of 0.35 and 1.76 for predicting no change", "least_change_taken_as_resolved": "0.95 eV"}, "conduction offset": {"bar": "missed, with a mean error in a change of 0.70 eV, against a bar of 0.35 and 1.42 for predicting no change", "least_change_taken_as_resolved": "0.95 eV"}}}, "known_limit": "Our DFT code often warns that a k-mesh, which is shifted off Γ, lacks the crystal's symmetry. For 107 bulk crystals with that warning, the HSE06 gaps were within 0.1 eV of VASP's. Its effect on the slabs is untested.", "warnings": ["Nothing tests how far the two crystals would react in time, or whether this interface could be grown. Other faces, endings or oxygen contents can give very different values."], "caution": "Some of these results are doubtful; see the notes after them.", "substrate": {"formula": "GaSb", "space_group": "F-43m", "lattice_lengths_A": [6.11, 6.11, 6.11], "face": "(110)", "cells_in_the_ending": 1, "outer_planes_before_relaxing": "GaSb, GaSb at 2.2 Å", "on_the_relaxed_bare_face": "each element's outermost atom lies at a depth of 0.0 Å for Sb and 0.8 Å for Ga", "hse06_gap_eV": 0.61, "r2scan_rvv10_gap_without_spin_orbit_coupling_eV": 0.49, "spin_orbit_coupling_included": true, "bare_ionisation_energy_eV": 4.56, "bare_electron_affinity_eV": 3.95}, "film": {"formula": "Sr2NBr", "space_group": "R-3m", "lattice_lengths_A": [3.923, 3.923, 21.849], "face": "(10-14)", "cells_in_the_ending": 1, "outer_planes_before_relaxing": "SrNBr, Sr at 0.5 Å, SrNBr at 3.1 Å", "on_the_relaxed_bare_face": "each element's outermost atom lies at a depth of 0.0 Å for Br, 0.1 Å for Sr and 0.4 Å for N", "note": "The lattice lengths are the unstrained crystal's, and the bare levels the strained film's.", "hse06_gap_eV": 2.88, "r2scan_rvv10_gap_without_spin_orbit_coupling_eV": 2.2, "spin_orbit_coupling_included": true, "bare_ionisation_energy_eV": 3.91, "bare_electron_affinity_eV": 1.03}, "fit": "3 cells of Sr₂NBr(10-14) on 4 of GaSb(110), with [20-2-1] along [1-10], in 105.6 Å² and 172 atoms; the film is strained by +3.8% and +0.7% in the plane and −0.8% along its normal", "values": {"valence_offset_eV": -0.98, "conduction_offset_eV": 1.28, "work_of_separation_J_per_m2": 0.61, "shortest_distance_across_A": 1.86, "interface_dipole_eV": -1.63, "alignment": "straddling (type I), with the lower conduction edge in GaSb and the higher valence edge in GaSb"}, "standard_errors": {}, "definitions": {"valence_offset_eV": "The film's valence edge less the substrate's.", "conduction_offset_eV": "The film's conduction edge less the substrate's.", "work_of_separation_J_per_m2": "The energy to part the interface into two relaxed slabs, with the film still strained.", "shortest_distance_across_A": "The shortest distance between an atom of the substrate and one of the film.", "interface_dipole_eV": "How far joining raises the film's levels against the substrate's, from where a common vacuum level puts them."}, "search": ["the learned potential PET-MAD, with D3's dispersion, relaxed 32 placings, and has a work of separation of 0.62 J/m² for this one", "GaSb ends, before relaxing and in one cell of its face, in GaSb, GaSb at 2.2 Å", "Sr₂NBr ends, before relaxing and in one cell of its face, in SrNBr, Sr at 0.5 Å, SrNBr at 3.1 Å"], "other_endings": [], "bonding": "shortest distance across 1.86 Å (N–Ga, the film's atom first); contacts within 1.17 times their covalent radii and 0.7 Å of both atoms' shortest: N–Ga 0.9 per nm² at 1.86 Å, Sr–Sb 4.7 per nm² at 3.19–3.68 Å", "structure": {"cell_A": [[8.64, 0.0, 0.0], [0.0, 12.219, 0.0], [0.0, 0.0, 56.0]], "symbols": "Ga Sb Ga Sb Ga Sb Ga Sb Ga Sb Ga Sb Ga Sb Ga Sb Ga Sb Ga Sb Ga Sb Ga Sb Ga Sb Ga Sb Ga Sb Ga Sb Ga Sb Ga Sb Ga Sb Ga Sb Ga Sb Ga Sb Ga Sb Ga Sb Ga Sb Ga Sb Ga Sb Ga Sb Ga Sb Ga Sb Ga Sb Ga Sb Ga Sb Ga Sb Ga Sb Ga Sb Ga Sb Ga Sb Ga Sb Ga Sb Ga Sb Ga Sb Ga Sb Ga Sb Sr N Br Sr Sr N Br Sr Sr N Br Sr Sr N Br Sr Sr N Br Sr Sr N Br Sr Sr N Br Sr Sr N Br Sr Sr N Br Sr Sr N Br Sr Sr N Br Sr Sr N Br Sr Sr N Br Sr Sr N Br Sr Sr N Br Sr Sr N Br Sr Sr N Br Sr Sr N Br Sr Sr N Br Sr Sr N Br Sr Sr N Br Sr", "substrate_atoms": 88, "positions_from_the_learned_potential_A": [[4.31, 0.46, 7.6], [2.15, 1.74, 6.82], [2.16, 3.03, 9.16], [4.32, 4.57, 9.29], [0.0, 0.01, 11.43], [2.16, 1.55, 11.4], [2.16, 3.05, 13.58], [0.0, 4.58, 13.58], [0.0, 0.0, 15.74], [2.16, 1.53, 15.74], [2.16, 3.05, 17.9], [0.0, 4.58, 17.9], [0.0, 0.0, 20.06], [2.16, 1.53, 20.06], [2.16, 3.05, 22.22], [0.0, 4.58, 22.22], [0.01, 12.22, 24.38], [2.19, 1.49, 24.36], [2.19, 2.99, 26.52], [8.63, 4.5, 26.47], [8.64, 0.35, 28.22], [2.03, 1.82, 28.86], [4.31, 6.57, 7.6], [2.15, 7.85, 6.82], [2.16, 9.14, 9.16], [4.32, 10.68, 9.29], [0.0, 6.12, 11.43], [2.16, 7.66, 11.4], [2.16, 9.16, 13.58], [0.0, 10.69, 13.58], [0.0, 6.11, 15.74], [2.16, 7.64, 15.74], [2.16, 9.16, 17.9], [0.0, 10.69, 17.9], [0.0, 6.11, 20.06], [2.16, 7.64, 20.06], [2.16, 9.16, 22.22], [0.0, 10.69, 22.22], [8.64, 6.13, 24.37], [2.16, 7.66, 24.39], [2.31, 9.23, 26.53], [0.02, 10.61, 26.51], [0.04, 6.5, 28.14], [2.17, 7.84, 28.86], [8.63, 0.46, 7.6], [6.47, 1.74, 6.82], [6.48, 3.03, 9.16], [0.0, 4.57, 9.29], [4.32, 0.01, 11.43], [6.48, 1.55, 11.4], [6.48, 3.05, 13.58], [4.32, 4.58, 13.58], [4.32, 0.0, 15.74], [6.48, 1.53, 15.74], [6.48, 3.05, 17.9], [4.32, 4.58, 17.9], [4.32, 0.0, 20.06], [6.48, 1.53, 20.06], [6.48, 3.05, 22.22], [4.32, 4.58, 22.22], [4.32, 12.12, 24.49], [6.46, 1.48, 24.34], [6.43, 3.0, 26.48], [4.31, 4.57, 26.47], [4.21, 0.58, 29.76], [6.47, 1.67, 28.73], [8.63, 6.57, 7.6], [6.47, 7.85, 6.82], [6.48, 9.14, 9.16], [0.0, 10.68, 9.29], [4.32, 6.12, 11.43], [6.48, 7.66, 11.4], [6.48, 9.16, 13.58], [4.32, 10.69, 13.58], [4.32, 6.11, 15.74], [6.48, 7.64, 15.74], [6.48, 9.16, 17.9], [4.32, 10.69, 17.9], [4.32, 6.11, 20.06], [6.48, 7.64, 20.06], [6.48, 9.16, 22.22], [4.32, 10.69, 22.22], [4.31, 6.14, 24.33], [6.47, 7.66, 24.38], [6.34, 9.29, 26.46], [4.31, 10.9, 26.87], [4.31, 6.5, 28.2], [6.5, 7.84, 28.73], [0.37, 10.6, 49.16], [1.9, 8.56, 48.77], [6.29, 8.56, 49.18], [3.71, 10.59, 48.72], [2.11, 8.56, 46.32], [3.87, 10.59, 46.14], [8.14, 10.59, 46.14], [5.58, 8.56, 45.91], [3.93, 10.6, 43.54], [5.67, 8.55, 43.28], [1.34, 8.55, 43.28], [7.4, 10.57, 43.02], [5.74, 8.56, 40.67], [7.47, 10.58, 40.42], [3.15, 10.58, 40.42], [0.56, 8.54, 40.15], [7.55, 10.6, 37.81], [0.64, 8.55, 37.55], [4.95, 8.55, 37.55], [2.37, 10.57, 37.29], [0.72, 8.54, 34.95], [2.48, 10.62, 34.67], [6.73, 10.61, 34.66], [4.19, 8.58, 34.52], [2.53, 10.39, 31.93], [4.29, 0.26, 31.6], [8.6, 8.51, 31.96], [6.0, 10.29, 31.4], [0.37, 6.52, 49.16], [1.9, 4.49, 48.77], [6.29, 4.48, 49.18], [3.71, 6.52, 48.72], [2.11, 4.49, 46.32], [3.87, 6.52, 46.14], [8.14, 6.52, 46.14], [5.58, 4.48, 45.91], [3.93, 6.53, 43.54], [5.67, 4.48, 43.28], [1.34, 4.47, 43.28], [7.4, 6.5, 43.02], [5.74, 4.49, 40.67], [7.47, 6.51, 40.42], [3.15, 6.51, 40.42], [0.56, 4.46, 40.15], [7.55, 6.53, 37.81], [0.64, 4.48, 37.55], [4.95, 4.47, 37.55], [2.37, 6.5, 37.29], [0.71, 4.5, 34.93], [2.41, 6.5, 34.74], [6.78, 6.49, 34.75], [4.17, 4.49, 34.53], [2.61, 6.54, 32.07], [4.39, 8.56, 32.11], [8.64, 4.59, 31.76], [5.93, 6.55, 31.71], [0.37, 2.45, 49.16], [1.9, 0.42, 48.77], [6.29, 0.41, 49.18], [3.71, 2.45, 48.72], [2.11, 0.41, 46.32], [3.87, 2.45, 46.14], [8.14, 2.45, 46.14], [5.58, 0.41, 45.91], [3.93, 2.45, 43.54], [5.67, 0.4, 43.28], [1.34, 0.4, 43.28], [7.4, 2.43, 43.02], [5.74, 0.42, 40.67], [7.47, 2.44, 40.42], [3.15, 2.44, 40.42], [0.56, 0.39, 40.15], [7.55, 2.45, 37.81], [0.64, 0.4, 37.55], [4.95, 0.4, 37.55], [2.37, 2.43, 37.29], [0.73, 0.38, 34.89], [2.47, 2.39, 34.65], [6.75, 2.4, 34.71], [4.14, 0.34, 34.32], [2.5, 2.62, 32.04], [4.39, 4.51, 32.1], [8.62, 0.27, 31.85], [6.08, 2.73, 31.71]], "relaxed_positions_A": [[4.31, 0.46, 7.6], [2.15, 1.74, 6.82], [2.16, 3.03, 9.16], [4.32, 4.57, 9.29], [0.0, 0.01, 11.43], [2.16, 1.55, 11.4], [2.16, 3.05, 13.58], [0.0, 4.58, 13.58], [0.0, 0.0, 15.74], [2.16, 1.53, 15.74], [2.16, 3.05, 17.9], [0.0, 4.58, 17.9], [0.0, 0.0, 20.06], [2.16, 1.53, 20.06], [2.16, 3.05, 22.22], [0.0, 4.58, 22.22], [0.0, 12.22, 24.39], [2.19, 1.49, 24.36], [2.19, 2.99, 26.52], [8.63, 4.5, 26.48], [8.65, 0.35, 28.27], [2.03, 1.86, 28.88], [4.31, 6.57, 7.6], [2.15, 7.85, 6.82], [2.16, 9.14, 9.16], [4.32, 10.68, 9.29], [0.0, 6.12, 11.43], [2.16, 7.66, 11.4], [2.16, 9.16, 13.58], [0.0, 10.69, 13.58], [0.0, 6.11, 15.74], [2.16, 7.64, 15.74], [2.16, 9.16, 17.9], [0.0, 10.69, 17.9], [0.0, 6.11, 20.06], [2.16, 7.64, 20.06], [2.16, 9.16, 22.22], [0.0, 10.69, 22.22], [8.64, 6.13, 24.37], [2.16, 7.66, 24.39], [2.31, 9.22, 26.54], [0.01, 10.61, 26.53], [0.05, 6.51, 28.13], [2.18, 7.85, 28.88], [8.63, 0.46, 7.6], [6.47, 1.74, 6.82], [6.48, 3.03, 9.16], [0.0, 4.57, 9.29], [4.32, 0.01, 11.43], [6.48, 1.55, 11.4], [6.48, 3.05, 13.58], [4.32, 4.58, 13.58], [4.32, 0.0, 15.74], [6.48, 1.53, 15.74], [6.48, 3.05, 17.9], [4.32, 4.58, 17.9], [4.32, 0.0, 20.06], [6.48, 1.53, 20.06], [6.48, 3.05, 22.22], [4.32, 4.58, 22.22], [4.31, 12.12, 24.48], [6.45, 1.48, 24.34], [6.43, 3.0, 26.49], [4.31, 4.56, 26.47], [4.22, 0.62, 29.79], [6.48, 1.71, 28.76], [8.63, 6.57, 7.6], [6.47, 7.85, 6.82], [6.48, 9.14, 9.16], [0.0, 10.68, 9.29], [4.32, 6.12, 11.43], [6.48, 7.66, 11.4], [6.48, 9.16, 13.58], [4.32, 10.69, 13.58], [4.32, 6.11, 15.74], [6.48, 7.64, 15.74], [6.48, 9.16, 17.9], [4.32, 10.69, 17.9], [4.32, 6.11, 20.06], [6.48, 7.64, 20.06], [6.48, 9.16, 22.22], [4.32, 10.69, 22.22], [4.31, 6.14, 24.34], [6.47, 7.66, 24.38], [6.33, 9.29, 26.47], [4.29, 10.92, 26.87], [4.31, 6.46, 28.24], [6.5, 7.84, 28.74], [0.39, 10.61, 49.16], [1.92, 8.57, 48.77], [6.31, 8.56, 49.18], [3.73, 10.6, 48.72], [2.13, 8.57, 46.32], [3.89, 10.6, 46.14], [8.16, 10.6, 46.14], [5.6, 8.56, 45.91], [3.95, 10.61, 43.54], [5.69, 8.56, 43.28], [1.36, 8.56, 43.28], [7.42, 10.58, 43.02], [5.76, 8.57, 40.67], [7.49, 10.59, 40.42], [3.17, 10.59, 40.42], [0.58, 8.55, 40.15], [7.57, 10.61, 37.81], [0.66, 8.56, 37.55], [4.97, 8.56, 37.55], [2.39, 10.58, 37.29], [0.72, 8.55, 34.96], [2.48, 10.63, 34.66], [6.75, 10.62, 34.65], [4.2, 8.59, 34.55], [2.53, 10.41, 31.99], [4.28, 0.25, 31.62], [8.6, 8.52, 31.96], [6.0, 10.29, 31.44], [0.39, 6.53, 49.16], [1.92, 4.5, 48.77], [6.31, 4.49, 49.18], [3.73, 6.53, 48.72], [2.13, 4.5, 46.32], [3.89, 6.53, 46.14], [8.16, 6.53, 46.14], [5.6, 4.49, 45.91], [3.95, 6.54, 43.54], [5.69, 4.48, 43.28], [1.36, 4.48, 43.28], [7.42, 6.51, 43.02], [5.76, 4.5, 40.67], [7.49, 6.52, 40.42], [3.17, 6.52, 40.42], [0.58, 4.47, 40.15], [7.57, 6.54, 37.81], [0.66, 4.48, 37.55], [4.97, 4.48, 37.55], [2.39, 6.51, 37.29], [0.71, 4.51, 34.95], [2.41, 6.5, 34.74], [6.78, 6.5, 34.75], [4.17, 4.5, 34.56], [2.61, 6.55, 32.11], [4.38, 8.56, 32.15], [8.65, 4.61, 31.76], [5.93, 6.57, 31.75], [0.39, 2.46, 49.16], [1.92, 0.42, 48.77], [6.31, 0.42, 49.18], [3.73, 2.45, 48.72], [2.13, 0.42, 46.32], [3.89, 2.45, 46.14], [8.16, 2.46, 46.14], [5.6, 0.42, 45.91], [3.95, 2.46, 43.54], [5.69, 0.41, 43.28], [1.36, 0.41, 43.28], [7.42, 2.44, 43.02], [5.76, 0.43, 40.67], [7.49, 2.45, 40.42], [3.17, 2.45, 40.42], [0.58, 0.4, 40.15], [7.57, 2.46, 37.81], [0.66, 0.41, 37.55], [4.97, 0.41, 37.55], [2.39, 2.44, 37.29], [0.73, 0.39, 34.9], [2.48, 2.4, 34.65], [6.77, 2.42, 34.71], [4.15, 0.35, 34.35], [2.5, 2.64, 32.08], [4.38, 4.52, 32.12], [8.63, 0.29, 31.82], [6.1, 2.76, 31.74]], "largest_force_eV_per_A": 0.02}, "notes_on_the_results": {"warnings": ["The joined cell has rearranged, moving an atom of Ga in GaSb by 1.3 Å, and another search could end elsewhere."]}, "run_times": ["structure search with the learned potential PET-MAD and D3 (172 atoms): 173 s on 16 vCPUs (Intel Xeon).", "r²SCAN+rVV10 potentials and edges of a bulk crystal in our DFT code, 2 runs (2 to 4 atoms): 4 to 6 s each on 16 vCPUs (AMD EPYC, Intel Xeon).", "HSE06 band edges of a bulk crystal in our DFT code, 2 runs (2 to 4 atoms): 7 to 8 s each on 16 vCPUs (AMD EPYC).", "r²SCAN+rVV10 relaxation of a slab in our DFT code, 3 runs (84 to 172 atoms): 45 to 809 s each on 16 vCPUs (AMD EPYC, Intel Xeon).", "r²SCAN+rVV10 single point of a slab in our DFT code, 3 runs (84 to 172 atoms): 71 to 1,397 s each on 16 vCPUs (AMD EPYC, Intel Xeon)."]}